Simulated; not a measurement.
{"series": "Ordered monolayers: R–PO(OH)₂ → RPO₃H* + H*; bare α-Al₂O₃(0001); 5.11 molecules per nm²", "what_changes": "the tail", "about": "These values are gathered from the members' own records, and the series may have further members that aren't given here. A pair of members is compared in the methods that have both. The methods disagree on it if two put it in opposite orders, each by more than any stated margin, and it's otherwise too close to tell if one is within that margin. Signs are counted likewise. A percentage is null where the mean size is within the margin. Agreement between methods doesn't show that they're right.", "quantities": [{"quantity": "the energy of the equation, per molecule, in eV", "methods_and_checks": ["Plane-wave PAW DFT in VASP 6.6.1, at 0 K with no vibrations. rev-vdW-DF2 relaxed the structures, and r²SCAN+rVV10, optB88-vdW and BEEF-vdW are single points on those. These calculations missed our marks against measured monolayers, as their changes of work function are off by 69 to 87%, mostly too negative, and their energies are unchecked. A second, harder search of 55 random layers found a packing over 0.1 eV lower for 3 of them, by up to 0.3 eV (16%). It moved their changes of work function, which depend strongly on the packing, by about 0.14 eV (12%) on average, and by up to 1.6 eV."], "members": [{"member": "R = ethyl", "note": "Protons moved as it relaxed. In each cell the molecules have given 2 to the face, where by the equation they give 1. The values are of the relaxed structure. One of the face's Al has moved by 1.9 Å under the layer, and the values include that change of the face.", "rev-vdW-DF2": -3.52, "r²SCAN+rVV10": -3.85, "optB88-vdW": -3.76, "BEEF-vdW": -2.91}, {"member": "R = butyl", "note": "Protons moved as it relaxed. In each cell the molecules have given 2 to the face, where by the equation they give 1. The values are of the relaxed structure. One of the face's Al has moved by 1.9 Å under the layer, and the values include that change of the face.", "rev-vdW-DF2": -3.65, "r²SCAN+rVV10": -3.98, "optB88-vdW": -3.97, "BEEF-vdW": -2.99}, {"member": "R = phenyl", "note": "Protons moved as it relaxed. In each cell the molecules have given 4 to the face, where by the equation they give 2. The values are of the relaxed structure. One of the face's Al has moved by 1.0 Å under the layer, and the values include that change of the face.", "rev-vdW-DF2": -3.72, "r²SCAN+rVV10": -4.04, "optB88-vdW": -4.03, "BEEF-vdW": -2.88}, {"member": "R = benzyl", "note": "Protons moved as it relaxed. In each cell the molecules have given 4 to the face, where by the equation they give 2. The values are of the relaxed structure. The molecules have pulled 1 Al a cell out of the face, so they may go on to etch it.", "rev-vdW-DF2": -3.42, "r²SCAN+rVV10": -3.73, "optB88-vdW": -3.78, "BEEF-vdW": -2.56}, {"member": "R = octyl", "note": "Protons moved as it relaxed. In each cell the molecules have given 2 to the face, where by the equation they give 1. The values are of the relaxed structure. One of the face's Al has moved by 1.9 Å under the layer, and the values include that change of the face.", "rev-vdW-DF2": -3.95, "r²SCAN+rVV10": -4.3, "optB88-vdW": -4.42, "BEEF-vdW": -3.18}, {"member": "R = 11-aminoundecyl", "note": "Protons moved as it relaxed. In each cell the molecules have given 2 to the face, where by the equation they give 1. The values are of the relaxed structure. One of the face's Al has moved by 1.9 Å under the layer, and the values include that change of the face.", "rev-vdW-DF2": -4.3, "r²SCAN+rVV10": -4.67, "optB88-vdW": -4.9, "BEEF-vdW": -3.4}, {"member": "R = 11-hydroxyundecyl", "note": "Protons moved as it relaxed. In each cell the molecules have given 2 to the face, where by the equation they give 1. The values are of the relaxed structure. One of the face's Al has moved by 1.9 Å under the layer, and the values include that change of the face.", "rev-vdW-DF2": -4.27, "r²SCAN+rVV10": -4.64, "optB88-vdW": -4.87, "BEEF-vdW": -3.41}, {"member": "R = undec-10-enyl", "note": "Protons moved as it relaxed. In each cell the molecules have given 2 to the face, where by the equation they give 1. The values are of the relaxed structure. One of the face's Al has moved by 1.9 Å under the layer, and the values include that change of the face.", "rev-vdW-DF2": -4.18, "r²SCAN+rVV10": -4.54, "optB88-vdW": -4.74, "BEEF-vdW": -3.36}, {"member": "R = undecyl", "note": "Protons moved as it relaxed. In each cell the molecules have given 2 to the face, where by the equation they give 1. The values are of the relaxed structure. One of the face's Al has moved by 1.9 Å under the layer, and the values include that change of the face.", "rev-vdW-DF2": -4.2, "r²SCAN+rVV10": -4.55, "optB88-vdW": -4.77, "BEEF-vdW": -3.34}, {"member": "R = biphenyl-4-yl", "note": "Protons moved as it relaxed. In each cell the molecules have given 4 to the face, where by the equation they give 2. The values are of the relaxed structure. One of the face's Al has moved by 2.0 Å under the layer, and the values include that change of the face.", "rev-vdW-DF2": -4.0, "r²SCAN+rVV10": -4.36, "optB88-vdW": -4.47, "BEEF-vdW": -3.1}, {"member": "R = dodecyl", "note": "Protons moved as it relaxed. In each cell the molecules have given 2 to the face, where by the equation they give 1. The values are of the relaxed structure. One of the face's Al has moved by 1.9 Å under the layer, and the values include that change of the face.", "rev-vdW-DF2": -4.26, "r²SCAN+rVV10": -4.62, "optB88-vdW": -4.87, "BEEF-vdW": -3.35}, {"member": "R = octadecyl", "note": "Protons moved as it relaxed. In each cell the molecules have given 2 to the face, where by the equation they give 1. The values are of the relaxed structure. One of the face's Al has moved by 1.9 Å under the layer, and the values include that change of the face.", "rev-vdW-DF2": -4.73, "r²SCAN+rVV10": -5.06, "optB88-vdW": -5.56, "BEEF-vdW": -3.71}], "agreement": {"margin": 0.1, "all methods": {"on_each_member's_sign": {"agree": 12, "disagree": 0}, "on_each_pair's_order": {"agree": 51, "disagree": 0, "too_close_to_tell": 15}}, "r²SCAN+rVV10 against rev-vdW-DF2": {"on_each_member's_sign": {"agree": 12, "disagree": 0}, "on_each_pair's_order": {"agree": 54, "disagree": 0, "too_close_to_tell": 12}, "mean_difference": -0.345, "mean_absolute_difference_as_percent_of_the_mean_size": 8.6, "mean_absolute_difference_in_changes_between_members_as_percent_of_their_mean_size": 5.3}, "optB88-vdW against rev-vdW-DF2": {"on_each_member's_sign": {"agree": 12, "disagree": 0}, "on_each_pair's_order": {"agree": 54, "disagree": 0, "too_close_to_tell": 12}, "mean_difference": -0.495, "mean_absolute_difference_as_percent_of_the_mean_size": 12.3, "mean_absolute_difference_in_changes_between_members_as_percent_of_their_mean_size": 43.3}, "BEEF-vdW against rev-vdW-DF2": {"on_each_member's_sign": {"agree": 12, "disagree": 0}, "on_each_pair's_order": {"agree": 51, "disagree": 0, "too_close_to_tell": 15}, "mean_difference": 0.834, "mean_absolute_difference_as_percent_of_the_mean_size": 20.8, "mean_absolute_difference_in_changes_between_members_as_percent_of_their_mean_size": 27.7}}}, {"quantity": "the change of work function, in eV", "methods_and_checks": ["Plane-wave PAW DFT in VASP 6.6.1, at 0 K with no vibrations. rev-vdW-DF2 relaxed the structures, and r²SCAN+rVV10, optB88-vdW and BEEF-vdW are single points on those. These calculations missed our marks against measured monolayers, as their changes of work function are off by 69 to 87%, mostly too negative, and their energies are unchecked. A second, harder search of 55 random layers found a packing over 0.1 eV lower for 3 of them, by up to 0.3 eV (16%). It moved their changes of work function, which depend strongly on the packing, by about 0.14 eV (12%) on average, and by up to 1.6 eV."], "members": [{"member": "R = ethyl", "note": "Protons moved as it relaxed. In each cell the molecules have given 2 to the face, where by the equation they give 1. The values are of the relaxed structure. One of the face's Al has moved by 1.9 Å under the layer, and the values include that change of the face.", "rev-vdW-DF2": -0.2, "r²SCAN+rVV10": -0.05, "optB88-vdW": -0.18, "BEEF-vdW": -0.05}, {"member": "R = butyl", "note": "Protons moved as it relaxed. In each cell the molecules have given 2 to the face, where by the equation they give 1. The values are of the relaxed structure. One of the face's Al has moved by 1.9 Å under the layer, and the values include that change of the face.", "rev-vdW-DF2": -0.18, "r²SCAN+rVV10": -0.04, "optB88-vdW": -0.16, "BEEF-vdW": -0.03}, {"member": "R = phenyl", "note": "Protons moved as it relaxed. In each cell the molecules have given 4 to the face, where by the equation they give 2. The values are of the relaxed structure. One of the face's Al has moved by 1.0 Å under the layer, and the values include that change of the face.", "rev-vdW-DF2": -0.6, "r²SCAN+rVV10": -0.48, "optB88-vdW": -0.59, "BEEF-vdW": -0.46}, {"member": "R = benzyl", "note": "Protons moved as it relaxed. In each cell the molecules have given 4 to the face, where by the equation they give 2. The values are of the relaxed structure. The molecules have pulled 1 Al a cell out of the face, so they may go on to etch it.", "rev-vdW-DF2": -0.8, "r²SCAN+rVV10": -0.68, "optB88-vdW": -0.79, "BEEF-vdW": -0.66}, {"member": "R = octyl", "note": "Protons moved as it relaxed. In each cell the molecules have given 2 to the face, where by the equation they give 1. The values are of the relaxed structure. One of the face's Al has moved by 1.9 Å under the layer, and the values include that change of the face.", "rev-vdW-DF2": -0.22, "r²SCAN+rVV10": -0.08, "optB88-vdW": -0.21, "BEEF-vdW": -0.08}, {"member": "R = 11-aminoundecyl", "note": "Protons moved as it relaxed. In each cell the molecules have given 2 to the face, where by the equation they give 1. The values are of the relaxed structure. One of the face's Al has moved by 1.9 Å under the layer, and the values include that change of the face.", "rev-vdW-DF2": -0.34, "r²SCAN+rVV10": -0.21, "optB88-vdW": -0.32, "BEEF-vdW": -0.18}, {"member": "R = 11-hydroxyundecyl", "note": "Protons moved as it relaxed. In each cell the molecules have given 2 to the face, where by the equation they give 1. The values are of the relaxed structure. One of the face's Al has moved by 1.9 Å under the layer, and the values include that change of the face.", "rev-vdW-DF2": -0.89, "r²SCAN+rVV10": -0.77, "optB88-vdW": -0.87, "BEEF-vdW": -0.72}, {"member": "R = undec-10-enyl", "note": "Protons moved as it relaxed. In each cell the molecules have given 2 to the face, where by the equation they give 1. The values are of the relaxed structure. One of the face's Al has moved by 1.9 Å under the layer, and the values include that change of the face.", "rev-vdW-DF2": 0.24, "r²SCAN+rVV10": 0.39, "optB88-vdW": 0.25, "BEEF-vdW": 0.39}, {"member": "R = undecyl", "note": "Protons moved as it relaxed. In each cell the molecules have given 2 to the face, where by the equation they give 1. The values are of the relaxed structure. One of the face's Al has moved by 1.9 Å under the layer, and the values include that change of the face.", "rev-vdW-DF2": -0.14, "r²SCAN+rVV10": 0.0, "optB88-vdW": -0.13, "BEEF-vdW": 0.01}, {"member": "R = biphenyl-4-yl", "note": "Protons moved as it relaxed. In each cell the molecules have given 4 to the face, where by the equation they give 2. The values are of the relaxed structure. One of the face's Al has moved by 2.0 Å under the layer, and the values include that change of the face.", "rev-vdW-DF2": -0.26, "r²SCAN+rVV10": -0.13, "optB88-vdW": -0.25, "BEEF-vdW": -0.13}, {"member": "R = dodecyl", "note": "Protons moved as it relaxed. In each cell the molecules have given 2 to the face, where by the equation they give 1. The values are of the relaxed structure. One of the face's Al has moved by 1.9 Å under the layer, and the values include that change of the face.", "rev-vdW-DF2": -0.2, "r²SCAN+rVV10": -0.06, "optB88-vdW": -0.18, "BEEF-vdW": -0.06}, {"member": "R = octadecyl", "note": "Protons moved as it relaxed. In each cell the molecules have given 2 to the face, where by the equation they give 1. The values are of the relaxed structure. One of the face's Al has moved by 1.9 Å under the layer, and the values include that change of the face.", "rev-vdW-DF2": -0.18, "r²SCAN+rVV10": -0.04, "optB88-vdW": -0.16, "BEEF-vdW": -0.03}], "agreement": {"margin": 0.3, "all methods": {"on_each_member's_sign": {"agree": 3, "disagree": 0, "too_close_to_tell": 9}, "on_each_pair's_order": {"agree": 34, "disagree": 0, "too_close_to_tell": 32}}, "r²SCAN+rVV10 against rev-vdW-DF2": {"on_each_member's_sign": {"agree": 3, "disagree": 0, "too_close_to_tell": 9}, "on_each_pair's_order": {"agree": 34, "disagree": 0, "too_close_to_tell": 32}, "mean_difference": 0.135, "mean_absolute_difference_as_percent_of_the_mean_size": 38.1, "mean_absolute_difference_in_changes_between_members_as_percent_of_their_mean_size": 3.7}, "optB88-vdW against rev-vdW-DF2": {"on_each_member's_sign": {"agree": 4, "disagree": 0, "too_close_to_tell": 8}, "on_each_pair's_order": {"agree": 34, "disagree": 0, "too_close_to_tell": 32}, "mean_difference": 0.015, "mean_absolute_difference_as_percent_of_the_mean_size": 4.2, "mean_absolute_difference_in_changes_between_members_as_percent_of_their_mean_size": 1.6}, "BEEF-vdW against rev-vdW-DF2": {"on_each_member's_sign": {"agree": 3, "disagree": 0, "too_close_to_tell": 9}, "on_each_pair's_order": {"agree": 34, "disagree": 0, "too_close_to_tell": 32}, "mean_difference": 0.147, "mean_absolute_difference_as_percent_of_the_mean_size": 41.6, "mean_absolute_difference_in_changes_between_members_as_percent_of_their_mean_size": 3.5}}}]}